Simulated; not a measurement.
{"material": "F-43m GaP(100) on Fm-3m SrTe(100)", "family": "junctions of semiconductors and insulators", "design": {"substrate": "SrTe", "film": "GaP", "fit": 1}, "method": "One abrupt interface between two stoichiometric slabs in vacuum, at 0 K, with the film strained to the substrate. Indices are on the axes of each space group's standard setting. Each crystal was relaxed beforehand in r²SCAN+rVV10 in VASP. The learned potential PET-MAD ranked its faces and endings, and with D3 chose the arrangement, and but for magnetic metals and some other magnets set the film's thinning and inner displacements and each slab's far face, which DFT holds as they are. r²SCAN+rVV10 in our DFT code (PAW, 480 eV, dipole correction) relaxed up to 6 Å on each side of the interface, and the same atoms of each slab alone, for up to three pairs of endings. The values are those of the pair with the highest work of separation less the cost of its two cuts, which is the potential's less what the bare slabs gain in DFT. Band edges are those of the unstrained bulk crystals in HSE06, plus any spin–orbit shift from r²SCAN in VASP, lined up by the atoms' potentials in each slab's middle, and followed to the interface along any field there.", "check_against_measurements": {"summary": "The valence offsets were compared with published measurements on 103 pairs, whatever face was measured, and the conduction offsets on 40, many of them derived from measured gaps. They were 0.91 and 0.93 eV off (root mean square). Half of the valence offsets were within 0.38 eV, but 19 missed by over 1 eV, and the worst by 3.9 eV. Sorted afterwards, those with a face that is said to be made neutral by a partly filled plane, or with a warning of a field, did no better than predicting no change, and those with a gap of over 6 eV were about 1.2 eV off. The work and the dipole are unchecked. About a fifth of the library was added after this comparison: most of its magnets, ordered alloys and semimetals, every crystal of over 24 atoms, and those with Pr, Nd or a noble gas.", "properties": {"valence offset": {"bar": "missed, with a mean error in a change of 0.92 eV, against a bar of 0.35 and 1.76 for predicting no change", "least_change_taken_as_resolved": "0.95 eV"}, "conduction offset": {"bar": "missed, with a mean error in a change of 0.70 eV, against a bar of 0.35 and 1.42 for predicting no change", "least_change_taken_as_resolved": "0.95 eV"}}}, "known_limit": "Our DFT code often warns that a k-mesh, which is shifted off Γ, lacks the crystal's symmetry. For 107 bulk crystals with that warning, the HSE06 gaps were within 0.1 eV of VASP's. Its effect on the slabs is untested.", "warnings": ["Nothing tests how far the two crystals would react in time, or whether this interface could be grown. Other faces, endings or oxygen contents can give very different values."], "caution": "Some of these results are doubtful; see the notes after them.", "substrate": {"formula": "SrTe", "space_group": "Fm-3m", "lattice_lengths_A": [6.679, 6.679, 6.679], "face": "(100)", "cells_in_the_ending": 1, "outer_planes_before_relaxing": "SrTe, SrTe at 3.3 Å", "on_the_relaxed_bare_face": "each element's outermost atom lies at a depth of 0.0 Å for Te and 0.1 Å for Sr", "hse06_gap_eV": 2.2, "r2scan_rvv10_gap_without_spin_orbit_coupling_eV": 2.1, "spin_orbit_coupling_included": true, "bare_ionisation_energy_eV": 4.62, "bare_electron_affinity_eV": 2.42}, "film": {"formula": "GaP", "space_group": "F-43m", "lattice_lengths_A": [5.434, 5.434, 5.434], "face": "(100)", "cells_in_the_ending": 2, "outer_planes_before_relaxing": "Ga, P₂ at 1.4 Å, Ga₂ at 2.7 Å", "on_the_relaxed_bare_face": "each element's outermost atom lies at a depth of 0.0 Å for Ga and 0.2 Å for P", "note": "The lattice lengths are the unstrained crystal's, and the bare levels the strained film's.", "hse06_gap_eV": 2.21, "r2scan_rvv10_gap_without_spin_orbit_coupling_eV": 1.79, "spin_orbit_coupling_included": true, "bare_ionisation_energy_eV": 5.14, "bare_electron_affinity_eV": 2.92}, "fit": "8 cells of GaP(100) on 5 of SrTe(100), with [001] along [01-3], in 111.5 Å² and 172 atoms; the film is strained by −2.8% and −2.8% in the plane and +2.6% along its normal", "values": {"valence_offset_eV": 0.45, "conduction_offset_eV": 0.47, "work_of_separation_J_per_m2": 0.51, "shortest_distance_across_A": 2.72, "interface_dipole_eV": 0.97, "alignment": "staggered (type II), with the lower conduction edge in SrTe and the higher valence edge in GaP"}, "standard_errors": {}, "definitions": {"valence_offset_eV": "The film's valence edge less the substrate's.", "conduction_offset_eV": "The film's conduction edge less the substrate's.", "work_of_separation_J_per_m2": "The energy to part the interface into two relaxed slabs, with the film still strained.", "shortest_distance_across_A": "The shortest distance between an atom of the substrate and one of the film.", "interface_dipole_eV": "How far joining raises the film's levels against the substrate's, from where a common vacuum level puts them."}, "search": ["the learned potential PET-MAD, with D3's dispersion, relaxed 32 placings of 2 pairs of endings, and has a work of separation of 0.51 J/m² for this one", "SrTe ends, before relaxing and in one cell of its face, in SrTe, SrTe at 3.3 Å", "GaP(100) is made neutral by a partly filled outer plane, and ends, before relaxing and in 2 cells of its face, in Ga, P₂ at 1.4 Å, Ga₂ at 2.7 Å"], "other_endings": ["in the same DFT with GaP ending in P, Ga₂ at 1.4 Å, P₂ at 2.7 Å, which ranks 0.19 J/m² behind: valence offset −0.04 eV, conduction offset −0.02 eV, dipole +2.03 eV and work of separation 0.67 J/m², with a bare ionisation energy of 6.68 eV for GaP and P–Te nearest across (its joined cell's furthest atom, of Ga, moved 0.75 Å; less sure, for states deep in a bare slab's gap)"], "bonding": "shortest distance across 2.72 Å (Ga–Te, the film's atom first); contacts within 1.17 times their covalent radii and 0.7 Å of both atoms' shortest: Ga–Te 2.7 per nm² at 2.72–2.76 Å, P–Sr 5.4 per nm² at 3.11–3.46 Å, Ga–Sr 1.8 per nm² at 3.32–3.49 Å", "structure": {"cell_A": [[4.723, 9.446, 0.0], [-9.446, 4.723, 0.0], [0.0, 0.0, 50.4]], "symbols": "Sr Te Sr Te Sr Te Sr Te Sr Te Sr Te Sr Te Sr Te Sr Te Sr Te Sr Te Sr Te Sr Te Sr Te Sr Te Sr Te Sr Te Sr Te Sr Te Sr Te Sr Te Sr Te Sr Te Sr Te Sr Te Sr Te Sr Te Sr Te Sr Te Sr Te Ga P P Ga Ga P P Ga Ga P P Ga Ga P P Ga Ga P P Ga Ga P P Ga Ga P P Ga Ga P P Ga Ga P P Ga Ga P P Ga Ga P P Ga Ga P P Ga Ga P P Ga Ga P P Ga Ga P P Ga Ga P P Ga Ga P P Ga Ga P P Ga Ga P P Ga Ga P P Ga Ga P P Ga Ga P P Ga Ga P P Ga Ga P P Ga Ga P P Ga Ga P P Ga Ga P P Ga Ga P P Ga", "substrate_atoms": 60, "positions_from_the_learned_potential_A": [[-2.36, 7.09, 6.86], [-4.72, 4.73, 6.73], [-4.72, 4.73, 10.08], [-2.36, 7.09, 10.12], [-2.36, 7.08, 13.43], [-4.72, 4.72, 13.43], [-4.72, 4.72, 16.77], [-2.36, 7.08, 16.77], [-2.4, 7.03, 20.08], [-4.78, 4.74, 20.15], [-4.9, 4.46, 23.7], [-2.37, 6.9, 23.43], [-2.36, 11.81, 6.86], [-4.72, 9.45, 6.73], [-4.72, 9.45, 10.08], [-2.36, 11.81, 10.12], [-2.36, 11.81, 13.43], [-4.72, 9.45, 13.43], [-4.72, 9.45, 16.77], [-2.36, 11.81, 16.77], [-2.37, 11.79, 20.06], [-4.7, 9.42, 20.17], [-4.54, 9.44, 23.82], [-2.47, 11.77, 23.26], [-7.08, 7.09, 6.86], [-9.44, 4.73, 6.73], [-9.44, 4.73, 10.08], [-7.08, 7.09, 10.12], [-7.08, 7.08, 13.43], [-9.45, 4.72, 13.43], [0.0, 0.0, 16.77], [-7.08, 7.08, 16.77], [-7.07, 7.14, 20.03], [0.02, 0.05, 20.05], [0.02, 0.22, 23.32], [-7.03, 7.27, 23.34], [2.37, 7.09, 6.86], [0.0, 4.73, 6.73], [0.01, 4.73, 10.08], [2.36, 7.09, 10.12], [2.36, 7.08, 13.43], [0.0, 4.72, 13.43], [0.0, 4.72, 16.77], [2.36, 7.08, 16.77], [2.44, 7.08, 20.12], [0.03, 4.76, 20.14], [-0.05, 4.71, 23.54], [2.53, 7.19, 23.55], [-2.36, 2.36, 6.86], [0.0, 9.45, 6.73], [0.01, 9.45, 10.08], [-2.36, 2.37, 10.12], [-2.36, 2.36, 13.43], [0.0, 9.45, 13.43], [0.0, 9.45, 16.77], [-2.36, 2.36, 16.77], [-2.4, 2.39, 20.04], [-0.01, 9.37, 20.09], [0.03, 9.43, 23.4], [-2.44, 2.35, 23.21], [-8.8, 5.67, 43.67], [3.31, 9.71, 43.5], [-4.39, 11.08, 43.5], [-1.72, 2.13, 42.02], [-5.27, 12.76, 42.02], [-3.5, 13.36, 40.61], [2.41, 7.44, 40.61], [-6.44, 10.4, 39.22], [1.82, 9.22, 39.23], [3.59, 9.81, 37.83], [-4.67, 10.99, 37.83], [0.64, 6.86, 36.44], [-5.26, 12.76, 36.44], [-3.49, 13.35, 35.04], [2.41, 7.45, 35.04], [-8.81, 5.68, 33.65], [1.82, 9.22, 33.65], [3.59, 9.81, 32.25], [-4.67, 10.99, 32.25], [0.64, 6.86, 30.85], [-5.29, 12.74, 30.87], [-3.53, 13.33, 29.51], [2.41, 7.42, 29.43], [-6.47, 10.33, 28.04], [-2.95, 11.65, 28.03], [3.55, 10.02, 26.51], [-4.61, 10.73, 26.63], [3.75, 7.84, 25.92], [-6.44, 10.39, 43.67], [0.95, 4.99, 43.5], [-6.75, 6.36, 43.5], [0.64, 6.85, 42.02], [-7.63, 8.04, 42.02], [-5.86, 8.64, 40.61], [0.05, 2.71, 40.61], [-8.81, 5.68, 39.22], [-0.54, 4.5, 39.23], [1.23, 5.08, 37.83], [-7.03, 6.27, 37.83], [-1.72, 2.13, 36.44], [-7.63, 8.04, 36.44], [-5.85, 8.63, 35.04], [0.05, 2.72, 35.04], [-6.44, 10.4, 33.65], [-0.54, 4.49, 33.65], [1.23, 5.08, 32.25], [-7.03, 6.27, 32.25], [-1.72, 2.13, 30.84], [-7.67, 8.02, 30.87], [-5.91, 8.63, 29.52], [0.04, 2.69, 29.44], [-8.84, 5.59, 28.06], [-5.28, 6.84, 28.19], [1.17, 5.14, 26.52], [-6.88, 5.84, 26.79], [-7.49, 7.8, 25.95], [-4.08, 3.31, 43.67], [-1.41, 12.07, 43.5], [0.33, 8.72, 43.5], [-6.44, 4.49, 42.02], [-0.54, 10.4, 42.02], [1.23, 11.0, 40.61], [-2.31, 9.8, 40.61], [-1.72, 8.04, 39.22], [-2.9, 11.58, 39.23], [-1.13, 12.17, 37.83], [0.05, 8.63, 37.83], [-4.08, 9.22, 36.44], [-0.54, 10.4, 36.44], [1.23, 10.99, 35.04], [-2.31, 9.81, 35.04], [-4.08, 3.31, 33.65], [-2.9, 11.58, 33.65], [-1.13, 12.17, 32.25], [0.05, 8.63, 32.25], [-4.08, 9.22, 30.85], [-0.51, 10.41, 30.86], [1.24, 11.0, 29.41], [-2.29, 9.86, 29.46], [-1.77, 8.03, 28.09], [1.88, 9.2, 28.01], [-5.88, 3.08, 26.65], [0.11, 8.35, 26.55], [-0.5, 10.44, 26.73], [-1.72, 8.03, 43.67], [-3.77, 7.35, 43.5], [-2.03, 4.0, 43.5], [-4.08, 9.21, 42.02], [-2.9, 5.67, 42.02], [-1.14, 6.27, 40.61], [-4.67, 5.08, 40.61], [-4.08, 3.31, 39.22], [-5.26, 6.86, 39.23], [-3.49, 7.45, 37.83], [-2.31, 3.9, 37.83], [-6.44, 4.49, 36.44], [-2.9, 5.68, 36.44], [-1.13, 6.27, 35.04], [-4.67, 5.08, 35.04], [-1.72, 8.04, 33.65], [-5.26, 6.86, 33.65], [-3.49, 7.45, 32.25], [-2.31, 3.9, 32.25], [-6.45, 4.49, 30.86], [-2.86, 5.69, 30.89], [-1.12, 6.26, 29.46], [-4.62, 5.1, 29.56], [-4.0, 3.44, 28.07], [-0.54, 4.47, 28.04], [-3.72, 7.82, 26.75], [-2.24, 3.83, 26.53], [-2.73, 5.98, 26.0]], "relaxed_positions_A": [[-2.36, 7.09, 6.86], [-4.72, 4.73, 6.73], [-4.72, 4.73, 10.08], [-2.36, 7.09, 10.12], [-2.36, 7.08, 13.43], [-4.72, 4.72, 13.43], [-4.72, 4.72, 16.77], [-2.36, 7.08, 16.77], [-2.4, 7.04, 20.07], [-4.78, 4.74, 20.16], [-4.9, 4.48, 23.7], [-2.35, 6.9, 23.43], [-2.36, 11.81, 6.86], [-4.72, 9.45, 6.73], [-4.72, 9.45, 10.08], [-2.36, 11.81, 10.12], [-2.36, 11.81, 13.43], [-4.72, 9.45, 13.43], [-4.72, 9.45, 16.77], [-2.36, 11.81, 16.77], [-2.37, 11.79, 20.06], [-4.7, 9.42, 20.18], [-4.54, 9.43, 23.85], [-2.47, 11.78, 23.28], [-7.08, 7.09, 6.86], [-9.44, 4.73, 6.73], [-9.44, 4.73, 10.08], [-7.08, 7.09, 10.12], [-7.08, 7.08, 13.43], [-9.45, 4.72, 13.43], [0.0, 0.0, 16.77], [-7.08, 7.08, 16.77], [-7.06, 7.14, 20.02], [0.02, 0.04, 20.05], [0.02, 0.21, 23.3], [-7.03, 7.26, 23.35], [2.37, 7.09, 6.86], [0.0, 4.73, 6.73], [0.01, 4.73, 10.08], [2.36, 7.09, 10.12], [2.36, 7.08, 13.43], [0.0, 4.72, 13.43], [0.0, 4.72, 16.77], [2.36, 7.08, 16.77], [2.43, 7.08, 20.11], [0.03, 4.76, 20.15], [-0.05, 4.69, 23.54], [2.51, 7.18, 23.55], [-2.36, 2.36, 6.86], [0.0, 9.45, 6.73], [0.01, 9.45, 10.08], [-2.36, 2.37, 10.12], [-2.36, 2.36, 13.43], [0.0, 9.45, 13.43], [0.0, 9.45, 16.77], [-2.36, 2.36, 16.77], [-2.4, 2.39, 20.04], [-0.01, 9.37, 20.09], [0.02, 9.43, 23.37], [-2.44, 2.33, 23.22], [-8.8, 5.67, 43.69], [3.31, 9.71, 43.52], [-4.39, 11.08, 43.52], [-1.72, 2.13, 42.04], [-5.27, 12.76, 42.04], [-3.5, 13.36, 40.63], [2.41, 7.44, 40.63], [-6.44, 10.4, 39.24], [1.82, 9.22, 39.25], [3.59, 9.81, 37.85], [-4.67, 10.99, 37.85], [0.64, 6.86, 36.46], [-5.26, 12.76, 36.46], [-3.49, 13.35, 35.06], [2.41, 7.45, 35.06], [-8.81, 5.68, 33.67], [1.82, 9.22, 33.67], [3.59, 9.81, 32.27], [-4.67, 10.99, 32.27], [0.64, 6.86, 30.87], [-5.29, 12.74, 30.89], [-3.52, 13.33, 29.53], [2.41, 7.42, 29.45], [-6.48, 10.33, 28.05], [-2.95, 11.64, 28.06], [3.55, 10.03, 26.53], [-4.64, 10.78, 26.65], [3.72, 7.86, 25.9], [-6.44, 10.39, 43.69], [0.95, 4.99, 43.52], [-6.75, 6.36, 43.52], [0.64, 6.85, 42.04], [-7.63, 8.04, 42.04], [-5.86, 8.64, 40.63], [0.05, 2.72, 40.63], [-8.81, 5.68, 39.24], [-0.54, 4.5, 39.25], [1.23, 5.09, 37.85], [-7.04, 6.27, 37.85], [-1.72, 2.13, 36.46], [-7.63, 8.04, 36.46], [-5.85, 8.63, 35.06], [0.05, 2.72, 35.06], [-6.44, 10.4, 33.67], [-0.54, 4.5, 33.67], [1.23, 5.09, 32.27], [-7.04, 6.27, 32.27], [-1.71, 2.13, 30.87], [-7.67, 8.03, 30.89], [-5.9, 8.63, 29.53], [0.04, 2.7, 29.46], [-8.84, 5.6, 28.08], [-5.27, 6.84, 28.2], [1.16, 5.14, 26.54], [-6.88, 5.85, 26.79], [-7.51, 7.81, 25.97], [-4.08, 3.31, 43.69], [-1.41, 12.08, 43.52], [0.33, 8.72, 43.52], [-6.44, 4.49, 42.04], [-0.54, 10.4, 42.04], [1.23, 11.0, 40.63], [-2.31, 9.8, 40.63], [-1.72, 8.04, 39.24], [-2.9, 11.58, 39.25], [-1.13, 12.17, 37.85], [0.05, 8.63, 37.85], [-4.08, 9.22, 36.46], [-0.54, 10.4, 36.46], [1.23, 10.99, 35.06], [-2.31, 9.81, 35.06], [-4.08, 3.31, 33.67], [-2.9, 11.58, 33.67], [-1.13, 12.17, 32.27], [0.05, 8.63, 32.27], [-4.09, 9.23, 30.87], [-0.52, 10.41, 30.87], [1.25, 11.0, 29.44], [-2.3, 9.86, 29.48], [-1.77, 8.05, 28.11], [1.88, 9.21, 28.03], [-5.87, 3.05, 26.66], [0.11, 8.33, 26.57], [-0.49, 10.42, 26.68], [-1.72, 8.03, 43.69], [-3.77, 7.35, 43.52], [-2.03, 4.0, 43.52], [-4.08, 9.22, 42.04], [-2.9, 5.68, 42.04], [-1.14, 6.28, 40.63], [-4.67, 5.08, 40.63], [-4.08, 3.32, 39.24], [-5.26, 6.86, 39.25], [-3.49, 7.45, 37.85], [-2.31, 3.91, 37.85], [-6.44, 4.5, 36.46], [-2.9, 5.68, 36.46], [-1.13, 6.27, 35.06], [-4.67, 5.09, 35.06], [-1.72, 8.04, 33.67], [-5.26, 6.86, 33.67], [-3.49, 7.45, 32.27], [-2.31, 3.91, 32.27], [-6.45, 4.49, 30.88], [-2.86, 5.69, 30.91], [-1.12, 6.26, 29.47], [-4.63, 5.1, 29.57], [-4.0, 3.43, 28.09], [-0.54, 4.48, 28.06], [-3.69, 7.78, 26.74], [-2.23, 3.81, 26.54], [-2.69, 5.95, 25.99]], "largest_force_eV_per_A": 0.049}, "notes_on_the_results": {"warnings": ["GaP's bare levels, and so the dipole, are those of its partly filled plane, and may be far from a real surface's. So may the line-up, where the crystals hardly bond.", "The joined cell has rearranged, moving an atom of Ga in GaP by 1.4 Å, and another search could end elsewhere."]}, "run_times": ["structure search with the learned potential PET-MAD and D3 (172 atoms): 400 s on 16 vCPUs (AMD EPYC).", "r²SCAN+rVV10 potentials and edges of a bulk crystal in our DFT code, 2 runs (2 atoms): 3 to 7 s each on 16 vCPUs (AMD EPYC).", "HSE06 band edges of a bulk crystal in our DFT code, 2 runs (2 atoms): 7 to 8 s each on 16 vCPUs (AMD EPYC, Intel Xeon).", "r²SCAN+rVV10 relaxation of a slab in our DFT code, 5 runs (60 to 172 atoms): 61 to 590 s each on 16 vCPUs (Intel Xeon).", "r²SCAN+rVV10 single point of a slab in our DFT code, 5 runs (60 to 172 atoms): 18 to 221 s each on 16 vCPUs (AMD EPYC, Intel Xeon)."]}